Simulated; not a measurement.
{"formula": "Y2PtGa3", "space_group": "Fmmm", "property": "plasma frequency and Fermi velocity", "method": {"name": "r²SCAN", "program": "The DFT code and BoltzTraP2 26.3.1", "known_error": "In our tests on 28 metals, its plasma frequencies missed the measured ones by 13% in the median and were mostly too high, most of all in the magnets Fe and FeSn, at 1.7 and 2.6 times the measured."}, "notes": ["BoltzTraP2 interpolated the bands from 7406 irreducible k-points. The sums over the Fermi surface are at 300 K, without spin–orbit coupling. The plasma frequency is Drude's, unscreened. All electrons are taken to have one mean free path λ, which isn't calculated. Correlations that make electrons heavier are left out."], "structure": {"cell": {"a": 7.346, "b": 8.738, "c": 15.114}, "sites": [["Y", "8f", 0.25, 0.25, 0.25], ["Y", "8g", 0.2394, 0, 0], ["Pt", "8i", 0, 0, 0.1668], ["Ga", "8i", 0, 0, 0.3339], ["Ga", "16m", 0, 0.249, 0.4169]], "relaxed_in": "r²SCAN", "starting_structure": "a guess, made by putting other elements into a known structure and scaling its cell"}, "values": {"plasma_frequency_eV": 3.99, "rms_fermi_velocity_1e5_m_per_s": 5.46, "resistivity_times_mean_free_path_1e-16_ohm_m2": 18.2, "lowest_plasma_frequency_eV": 3.09, "highest_plasma_frequency_eV": 5.01, "resistivity_times_mean_free_path_along_best_axis_1e-16_ohm_m2": 11.0, "resistivity_times_mean_free_path_along_worst_axis_1e-16_ohm_m2": 33.4}, "ground_state": {"method": "r²SCAN", "program": "dft", "energy_above_hull_meV_per_atom": 31, "magnetic_order": "none"}, "notes_on_the_results": {"notes": ["The plasma frequency is 5.01 eV along a, 3.63 along b and 3.09 along c, with a root mean square of 3.99. On their own k-mesh, these sums have 0.41 states per eV and atom at the Fermi level.", "The resistivity times λ is 11.0 × 10⁻¹⁶ Ω m² along a, 22.4 along b and 33.4 along c, with a harmonic mean of 18.2."]}, "run_times": {"this_property": ["r²SCAN single point with band energies, 16 runs (12 atoms, 189 k-points): from 12 s (bands at 175 k-points) to 1.7 min (bands at 1,482 k-points) on 16 vCPUs, summing to 14 min.", "BoltzTraP2, band interpolation and Boltzmann transport, 5 runs (12 atoms, 7 bands): from 4 s (60 irreducible k-points) to 38 s (2,574 irreducible k-points) on 4 vCPUs (AMD EPYC), summing to 63 s.", "BoltzTraP2, band interpolation and Boltzmann transport (12 atoms, 7 bands, 7,406 irreducible k-points): 5.2 min on 32 vCPUs (AMD EPYC).", "Together these used 6.5 vCPU-hours."]}}